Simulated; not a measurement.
{"series": "Adsorption of HfCp(NMe2)3 on bixbyite Y₂O₃(111)", "what_changes": "how the surface is ended", "about": "These values are gathered from the members' own records, and the series may have further members that aren't given here. A pair of members is compared in the methods that have both. The methods disagree on it if two put it in opposite orders, each by more than any stated margin, and it's otherwise too close to tell if one is within that margin. Signs are counted likewise. A percentage is null where the mean size is within the margin. Agreement between methods doesn't show that they're right.", "quantities": [{"quantity": "adsorption energy, in eV", "methods_and_checks": ["Plane-wave PAW DFT, with one adsorbate in a periodic slab's cell. A learned potential proposed the poses, r²SCAN+rVV10 relaxed the best, and the other functionals took its lowest structure, which they relaxed again on metals and left as it was elsewhere, so another form may be lower in them. Each value is for the lowest structure found in which the adsorbate stays whole, counted from the clean slab and the free adsorbate, and is negative for binding. A member that reacted in every start, or in effect in its lowest structure, is missing. Reactions weren't searched for and no barrier was calculated, so a member with no remark on a lower product may be only metastable too. Members can also differ in their cell, as each one's coverage shows, and unlike surfaces in their slab's thickness and in how fully they're ended."], "members": [{"member": "bare bixbyite Y₂O₃(111)", "note": "0.5 per nm²; Hf bonded to the surface's O at 2.03 Å; its class is unchecked against measurements", "r²SCAN+rVV10": -2.87, "rev-vdW-DF2": -2.35, "RPBE-D3": -2.33, "HSE06-D3": -3.18, "ωB97M-V": -3.14}, {"member": "fluorinated bixbyite Y₂O₃(111), with 3.1 bridging F per nm²", "note": "0.5 per nm²; Hf bonded to the surface's O at 2.13 Å; its class is unchecked against measurements", "r²SCAN+rVV10": -1.96, "rev-vdW-DF2": -1.42, "RPBE-D3": -1.38, "HSE06-D3": -2.22, "ωB97M-V": -2.13}, {"member": "hydroxylated bixbyite Y₂O₃(111), with 3.1 bridging OH per nm²", "note": "0.5 per nm²; Hf bonded to the surface's O at 2.10 Å; its class is unchecked against measurements", "r²SCAN+rVV10": -1.77, "rev-vdW-DF2": -1.25, "RPBE-D3": -1.22, "HSE06-D3": -2.0, "ωB97M-V": -1.91}], "agreement": {"margin": 0.05, "all methods": {"on_each_member's_sign": {"agree": 3, "disagree": 0}, "on_each_pair's_order": {"agree": 3, "disagree": 0}}, "rev-vdW-DF2 against r²SCAN+rVV10": {"on_each_member's_sign": {"agree": 3, "disagree": 0}, "on_each_pair's_order": {"agree": 3, "disagree": 0}, "mean_difference": 0.527, "mean_absolute_difference_as_percent_of_the_mean_size": 23.9, "mean_absolute_difference_in_changes_between_members_as_percent_of_their_mean_size": 1.8}, "RPBE-D3 against r²SCAN+rVV10": {"on_each_member's_sign": {"agree": 3, "disagree": 0}, "on_each_pair's_order": {"agree": 3, "disagree": 0}, "mean_difference": 0.557, "mean_absolute_difference_as_percent_of_the_mean_size": 25.3, "mean_absolute_difference_in_changes_between_members_as_percent_of_their_mean_size": 3.6}, "HSE06-D3 against r²SCAN+rVV10": {"on_each_member's_sign": {"agree": 3, "disagree": 0}, "on_each_pair's_order": {"agree": 3, "disagree": 0}, "mean_difference": -0.267, "mean_absolute_difference_as_percent_of_the_mean_size": 12.1, "mean_absolute_difference_in_changes_between_members_as_percent_of_their_mean_size": 7.3}, "ωB97M-V against r²SCAN+rVV10": {"on_each_member's_sign": {"agree": 3, "disagree": 0}, "on_each_pair's_order": {"agree": 3, "disagree": 0}, "mean_difference": -0.193, "mean_absolute_difference_as_percent_of_the_mean_size": 8.8, "mean_absolute_difference_in_changes_between_members_as_percent_of_their_mean_size": 11.8}}}]}